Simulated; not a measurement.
{"formula": "Fr3SiTe3", "space_group": "C2/m", "property": "electric field gradients and quadrupole couplings", "method": {"name": "r²SCAN+rVV10", "program": "dft", "known_error": "In our tests on 74 crystals, 83 quadrupole couplings of various elements lay typically 10% from the measured ones, and within 25% four times in five, though small ones can be far off."}, "notes": ["The gradients are for atoms at rest. Vzz is the tensor's principal value of largest size. A site's number counts its element's sites in the structure's order.", "Spin–orbit coupling is left out, which can move the gradients at and beside Te. In our tests it moved some heavy elements' by next to nothing, and Bi's in Bi₂Se₃ by over half.", "We haven't compared a gradient at Fr1, Fr2 and Fr3 with measurement, so the known error doesn't cover it.", "The remaining notes are on the crystal's structure and ground state.", "Nearly all the compounds of Fr from which the hull is built are copies of like elements' compounds, so a missing competing phase is likelier than usual.", "The gap in r²SCAN+rVV10 is typically 20 to 30% too narrow, by our tests.", "With spin–orbit coupling a gap in r²SCAN+rVV10 is usually too narrow, so it needn't be nearer the real one than the gap without."], "values": {"sites": {"Fr1": {"Vzz_1e21_V_per_m2": -23.5, "asymmetry": 0.71, "Vzz_axis": "at 34° to its shortest bond (to Te)"}, "Fr2": {"Vzz_1e21_V_per_m2": -16.1, "asymmetry": 0.41, "Vzz_axis": "towards a neighbouring Te"}, "Fr3": {"Vzz_1e21_V_per_m2": -18.0, "asymmetry": 0.45, "Vzz_axis": "towards a neighbouring Te"}, "Si": {"Vzz_1e21_V_per_m2": -1.94, "asymmetry": 0.02}, "Te1": {"Vzz_1e21_V_per_m2": 50.6, "asymmetry": 0.08}, "Te2": {"Vzz_1e21_V_per_m2": 49.0, "asymmetry": 0.06}}}, "structure": {"cell": {"a": 10.328, "b": 14.948, "c": 9.407, "beta": 115.43}, "sites": [["Fr", "4e", 0.25, 0.25, 0], ["Fr", "4h", 0, 0.1675, 0.5], ["Fr", "4i", 0.2744, 0, 0.3226], ["Si", "4i", 0.4004, 0, 0.8681], ["Te", "4i", 0.1568, 0, 0.8741], ["Te", "8j", 0.0873, 0.3626, 0.2831]], "relaxed_in": "r²SCAN+rVV10", "starting_structure": "a guess, made by putting other elements into another crystal's structure, with its cell estimated from like compounds, by learned potentials and a fit to DFT's volumes"}, "ground_state": {"method": "r²SCAN+rVV10", "program": "dft", "energy_above_hull_meV_per_atom": 0, "magnetic_order": "none"}, "run_times": {"this_property": ["r²SCAN+rVV10 single point with electric field gradients (14 atoms, 4×4×4 k-mesh): 13 s on 16 vCPUs (AMD EPYC)."]}}